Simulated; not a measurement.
{"property": "energy of a planar fault in a random alloy", "host": "Mo", "host_structure": "bcc", "alloy": "Mo(1−x)Nb(x) at x = 0.083", "fault": "midpoint of the slip by 1/2[1 -1 1] on (1 1 0)", "series": ["The midpoint of the slip by 1/2[1 -1 1] on (1 1 0) in bcc Mo(1−x)Nb(x)", "The midpoint of the slip by 1/2[1 -1 1] on (1 1 0) in bcc Mo with a guest on a twelfth of the sites of Mo"], "definition": "The energy is the excess over the same cell before it slips, for each unit of area. The midpoint lies at or near the top of the slip's barrier. It's the mean over six planes, each slipped in turn, with no atoms changing places, and so with no segregation. The alloy is taken as random, in the host's structure, and needn't be stable so.", "method": "r²SCAN, with plane waves and PAW, in a leaning periodic cell of 72 atoms with no vacuum, and one fault in its 13 Å. The cell is a special quasirandom one of our own making, with as many guests in each plane, annealed so that their pairs, and the changes in those on slipping, are near a random alloy's. Its volume and atoms were relaxed. After each slip the atoms and the cell's height relaxed again, with each atomic plane's centre held sideways. The plane waves faded out smoothly about a cutoff of 450 eV, with Gaussian smearing of 0.2 eV, and energies are taken to zero width. It was relaxed on 3×3×2 k-points, and its energy is on 6×5×4. The DFT code's search for lower electronic states ran on each final structure, on the coarser mesh, and included magnetic ones. PBEsol and RPBE repeated every slip as single points on r²SCAN's structures, at 300 and 300 eV. The structures were scaled by 0.993 for PBEsol and 1.008 for RPBE, which brings the pure host to that functional's own volume. There is no spin–orbit coupling, and no vibration or temperature. r²SCAN took 3 such cells, from different seeds, and the energy is their mean. The other methods took the first alone, and add r²SCAN's change from that to the mean. The details below are the first's.", "known_errors": "The energy of slip hasn't been checked against measurements. Denser k-meshes moved three metallic alloys' energies by about 2 mJ/m² or less, which is up to a third of a small one. Six pure metals in this short cell were within 3 mJ/m² of their own records, which is 16% for Ag. Dilute cells from different seeds can be alike, and then understate the error. ", "fault_energy_mJ_per_m2": {"r2SCAN": 1599, "PBEsol": 1547, "RPBE": 1422}, "agreement": "The methods agree on the sign. They span 177, or 12% of their mean size.", "by_cell_r2SCAN_mJ_per_m2": [1599, 1599, 1599], "by_slip_mJ_per_m2": {"r2SCAN": [1597, 1600, 1598, 1599, 1597, 1601], "PBEsol": [1546, 1547, 1545, 1547, 1545, 1548], "RPBE": [1420, 1423, 1420, 1422, 1420, 1424]}, "standard_deviation_of_single_slips_r2SCAN_mJ_per_m2": 1.8, "at_the_fault_r2SCAN": {"on_the_coarser_mesh_mJ_per_m2": 1605, "expansion_along_the_normal_ang": 0.18, "bonds_across_a_plane": {"Mo–Mo": {"count": 20.2, "mean_ang": 2.797}, "Mo–Nb": {"count": 3.7, "mean_ang": 2.797}, "Nb–Nb": {"count": 0.2, "mean_ang": 2.82}}}, "before_the_slip_r2SCAN": {"a_ang": 3.162, "a_over_the_host's": 1.0036, "bonds_in_the_cell": {"Mo–Mo": {"count": 241.0, "mean_ang": 2.735}, "Mo–Nb": {"count": 46.0, "mean_ang": 2.755}, "Nb–Nb": {"count": 1.0, "mean_ang": 2.784}}, "mean_bader_charges_e": {"Mo": -0.06, "Nb": 0.66}, "cell_ang": [[7.303, -5.164, 0.0], [1.826, 10.328, 0.0], [0.0, 0.0, 13.416]], "atoms_ang": ["Mo 0.926 1.277 1.113", "Nb 7.308 -1.292 1.119", "Mo 3.644 1.289 1.115", "Mo 2.754 3.875 1.122", "Mo 6.378 1.295 1.132", "Mo 5.462 3.862 1.108", "Mo 1.836 6.462 1.118", "Mo 8.229 3.879 1.134", "Mo 4.559 6.460 1.120", "Mo 1.834 -1.286 1.117", "Mo 5.475 -3.868 1.103", "Mo 4.543 -1.289 1.117", "Mo 0.020 -0.001 3.353", "Mo 6.392 -2.588 3.364", "Mo 2.730 -0.004 3.354", "Mo 1.830 2.578 3.351", "Mo 5.466 -0.004 3.337", "Mo 4.550 2.579 3.354", "Mo 0.931 5.174 3.363", "Mo 7.316 2.576 3.344", "Mo 3.636 5.165 3.352", "Mo 2.748 7.750 3.357", "Nb 6.384 5.165 3.357", "Mo 3.640 -2.566 3.361", "Mo 0.923 1.296 5.591", "Mo 7.315 -1.307 5.586", "Mo 3.629 1.291 5.591", "Mo 2.734 3.872 5.585", "Nb 6.400 1.300 5.573", "Mo 5.463 3.887 5.602", "Mo 1.848 6.455 5.587", "Mo 8.232 3.883 5.592", "Mo 4.552 6.450 5.592", "Mo 1.821 -1.290 5.595", "Mo 5.487 -3.867 5.605", "Mo 4.549 -1.303 5.582", "Mo 0.010 0.007 7.830", "Mo 6.401 -2.602 7.829", "Mo 2.714 -0.004 7.833", "Mo 1.821 2.581 7.827", "Nb 5.471 -0.014 7.844", "Mo 4.545 2.595 7.809", "Mo 0.936 5.159 7.823", "Mo 7.321 2.593 7.835", "Mo 3.640 5.161 7.825", "Mo 2.744 7.744 7.823", "Mo 6.394 5.178 7.812", "Mo 3.641 -2.590 7.825", "Mo 0.916 1.294 10.068", "Mo 7.315 -1.294 10.067", "Mo 3.636 1.287 10.065", "Mo 2.722 3.871 10.063", "Mo 6.394 1.273 10.063", "Nb 5.472 3.880 10.060", "Mo 1.834 6.450 10.063", "Mo 8.244 3.885 10.044", "Mo 4.554 6.469 10.058", "Mo 1.822 -1.297 10.059", "Mo 5.484 -3.864 10.063", "Mo 4.554 -1.305 10.074", "Mo 0.012 0.003 12.297", "Mo 6.386 -2.590 12.288", "Mo 2.736 -0.003 12.294", "Mo 1.830 2.584 12.300", "Mo 5.468 -0.009 12.299", "Mo 4.536 2.575 12.314", "Mo 0.930 5.153 12.290", "Nb 7.306 2.579 12.296", "Mo 3.650 5.169 12.301", "Mo 2.759 7.749 12.299", "Mo 6.388 5.187 12.310", "Mo 3.642 -2.581 12.293"]}, "run_times": ["r²SCAN relaxation of the perfect crystal, in the DFT code (1 atoms): 13 s on 8 vCPUs (AMD EPYC).", "r²SCAN relaxation and single point of the perfect alloy, in the DFT code, 3 runs (72 atoms): 598 to 812 s each on 16 vCPUs (AMD EPYC).", "r²SCAN relaxation and single point of the alloy, slipped on one plane, in the DFT code, 18 runs (72 atoms): 570 to 920 s each on 16 vCPUs (AMD EPYC).", "PBEsol search for the perfect crystal's volume, in the DFT code (1 atoms): 5 s on 8 vCPUs (AMD EPYC).", "PBEsol single points on r²SCAN's structures, in the DFT code, 7 runs (72 atoms): 153 to 193 s each on 16 vCPUs (AMD EPYC).", "RPBE search for the perfect crystal's volume, in the DFT code (1 atoms): 6 s on 8 vCPUs (AMD EPYC).", "RPBE single points on r²SCAN's structures, in the DFT code, 7 runs (72 atoms): 153 to 219 s each on 16 vCPUs (AMD EPYC)."]}